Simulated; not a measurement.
{"subject": "Diffusion of the Co interstitial along the Σ3 (112)[1-10] symmetric tilt boundary of CoSi2 (fluorite)", "series": ["Interstitials diffusing along the Σ3 (112)[1-10] symmetric tilt boundary of CoSi2 (fluorite), in which the moving element changes", "Diffusion of the Co interstitial along grain boundaries of CoSi2 (fluorite), in which the boundary changes"], "method": "Plane-wave PAW r²SCAN, at a cutoff of 510 eV, with no spin–orbit coupling, zero-point energy, tunnelling or entropy. The periodic cell has 198 sites and one defect, 9.2 Å from its images. Its size is fixed, as are the atoms at its second boundary, 12.1 Å away. The perfect crystal's cell has 96 sites, and meshes that are about as dense. A learned potential proposed the defect's forms and the hops between them, some of several atoms at once, within about 4.5 Å of the boundary. An optimiser of ours then relaxed on r²SCAN's forces the forms that might be lowest, and the forms and saddles of the lowest routes, aiming at 0.03 eV/Å, on 4 k-points and with a Gaussian smearing of 0.25 eV. Those runs had no spin. Each relaxed hop was traced from end to end, in steps that move no atom by more than about 1 Å, so a short one may have no points but its ends and its top. No frequencies were calculated. Each energy is a single point on 24 k-points, with a search for lower electronic states, extrapolated from a smearing of 0.15 eV. There the program solves a few k-points and interpolates to the rest, and the search's trials take a coarser mesh. The other methods are such single points on r²SCAN's deciding structures, on 24 k-points, scaled to their own volume of CoSi2: PBEsol (390 eV, lengths × 0.9993) and RPBE (390 eV, lengths × 1.0144). Lengths, charges and moments are r²SCAN's. A route is a chain of hops that carries the defect on without end, at least partly along the named direction, and its migration barrier is its highest point over that defect's lowest form. Forms with Co on the other element's site, beside an extra atom of that, were sought too, and a barrier counts from one if it's lowest. Hops to them weren't sought systematically, though any that turned up count, and that atom wasn't followed away. The clean boundary has the crystal's composition, and a strongly bound defect may mean that a real one doesn't. Each migration barrier counts from the lowest state in its own cell, so where the boundary binds the mover it can have a higher one than the crystal and still carry more.", "known_errors": "In random cases without a gap, a second search, twice as hard and on another potential, changed the easiest direction's value by 0.03 eV on average (2% of the mean value), and by over 0.1 eV in 4 of 32, and the other direction's by 0.02 eV on average (1% of the mean value), and by over 0.1 eV in 3 of 32. In tests, mostly of metals' grain boundaries, a new search in a cell of about twice the area changed the easiest direction's value by 0.15 eV on average (8% of the mean value), and by over 0.1 eV in 7 of 12, and the other direction's by 0.13 eV on average (6% of the mean value), and by over 0.1 eV in 3 of 11. One ordered boundary or interface at 0 K isn't a real one, which is more disordered and has many routes. ", "lab_check": "Too few measurements could be compared to pass or fail our migration barriers in conducting compounds. The mean error of r²SCAN was 1.56 eV for 3 loosely measured activation energies of guests in films of TiN (205% of their size, with all of ours too high). Such measurements disagree widely, and a film may have open gaps between its grains.", "clean_boundary": {"method": "r²SCAN", "crystal": "fluorite", "sigma": 3, "disorientation_deg": 60.0, "energy_J_m2": 0.712, "excess_volume_A": 0.14, "roomiest_hole_radius_A": 2.33, "roomiest_hole_radius_in_the_bulk_A": 2.3, "repeat_in_coincidence_cells": 1, "found_by": "A search of 869 trials on interatomic potentials, ranked by the learned PET-MAD, varied the grains' slide, the boundary's number of atoms and its repeat, at the crystal's composition. r²SCAN relaxed the lowest candidates, and this is the lowest of those that ended soundly, or the simplest that ties with it."}, "doubts": ["Some of these results are doubtful; see the notes after them."], "in_the_perfect_crystal": [{"defect": "the Co interstitial", "searched": {"PET-OMAT": {"starts": 148, "forms": 12, "paths": 334}, "r²SCAN": {"forms": 8, "paths": 1}}, "forms": [{"form": "A", "atoms_between_sites": ["Co"], "Co_atom_farthest_off_a_site": {"neighbours_A": {"Si": [2.41, 2.41, 2.41, 2.41, 2.41, 2.41, 2.41, 2.42], "Co": [2.58, 2.58, 2.58, 2.58, 2.58, 2.58]}, "next_atom_beyond_those_A": 4.4, "Voronoi_volume_A3": 10.1, "from_the_nearest_Co_site_A": 2.66, "Bader_charge_e": -0.16}, "host_atoms_well_off_their_sites": 1, "over_the_lowest_form_eV": {"r²SCAN": 0.0}}, {"form": "B", "atoms_between_sites": ["Co", "Co"], "Co_atom_farthest_off_a_site": {"neighbours_A": {"Si": [2.4, 2.4, 2.41, 2.42, 2.42, 2.43, 2.44, 2.49], "Co": [2.55, 2.57, 2.57, 2.58, 2.59, 2.59]}, "next_atom_beyond_those_A": 4.31, "Voronoi_volume_A3": 10.2, "from_the_nearest_Co_site_A": 2.64, "Bader_charge_e": -0.15}, "host_atoms_well_off_their_sites": 2, "over_the_lowest_form_eV": {"r²SCAN": 1.27}}, {"form": "C", "atoms_between_sites": ["Co", "Co"], "Co_atom_farthest_off_a_site": {"neighbours_A": {"Si": [2.33, 2.34, 2.35, 2.36, 2.44, 2.44, 2.45, 2.45], "Co": [2.57, 2.58, 2.59, 2.61, 2.63]}, "next_atom_beyond_those_A": 3.69, "Voronoi_volume_A3": 10.4, "from_the_nearest_Co_site_A": 2.6, "Bader_charge_e": -0.3}, "host_atoms_well_off_their_sites": 2, "over_the_lowest_form_eV": {"r²SCAN": 1.5}}, {"form": "D", "atoms_between_sites": ["Co", "Co"], "Co_atom_farthest_off_a_site": {"neighbours_A": {"Si": [2.39, 2.39, 2.4, 2.4, 2.41, 2.41, 2.41, 2.41], "Co": [2.58, 2.58, 2.6, 2.6, 2.61, 2.61]}, "next_atom_beyond_those_A": 3.88, "Voronoi_volume_A3": 10.1, "from_the_nearest_Co_site_A": 2.65, "Bader_charge_e": -0.2}, "host_atoms_well_off_their_sites": 2, "over_the_lowest_form_eV": {"r²SCAN": 1.66}}, {"form": "E", "atoms_between_sites": ["Co", "Co"], "Co_atom_farthest_off_a_site": {"neighbours_A": {"Si": [2.27, 2.27, 2.27, 2.27, 2.57, 2.57, 2.57, 2.57], "Co": [2.6, 2.6, 2.6, 2.6, 2.9]}, "next_atom_beyond_those_A": 4.25, "Voronoi_volume_A3": 10.9, "from_the_nearest_Co_site_A": 2.39, "Bader_charge_e": -0.37}, "host_atoms_well_off_their_sites": 2, "over_the_lowest_form_eV": {"r²SCAN": 1.71}}, {"form": "F", "atoms_between_sites": ["Co", "Co"], "Co_atom_farthest_off_a_site": {"neighbours_A": {"Si": [2.4, 2.4, 2.4, 2.4, 2.41, 2.41, 2.41, 2.41], "Co": [2.58, 2.59, 2.6, 2.6, 2.6, 2.6]}, "next_atom_beyond_those_A": 4.39, "Voronoi_volume_A3": 10.1, "from_the_nearest_Co_site_A": 2.66, "Bader_charge_e": -0.18}, "host_atoms_well_off_their_sites": 2, "over_the_lowest_form_eV": {"r²SCAN": 1.82}}, {"form": "G", "atoms_between_sites": ["Co", "Co", "Co"], "Co_atom_farthest_off_a_site": {"neighbours_A": {"Si": [2.31, 2.32, 2.35, 2.35, 2.39, 2.39, 2.4, 2.4], "Co": [2.58, 2.58, 2.59, 2.59]}, "next_atom_beyond_those_A": 3.7, "Voronoi_volume_A3": 10.2, "from_the_nearest_Co_site_A": 2.65, "Bader_charge_e": -0.4}, "host_atoms_well_off_their_sites": 3, "over_the_lowest_form_eV": {"r²SCAN": 2.73}}, {"form": "H", "atoms_between_sites": ["Co", "Co", "Co"], "Co_atom_farthest_off_a_site": {"neighbours_A": {"Si": [2.34, 2.36, 2.38, 2.42, 2.43, 2.43, 2.44, 2.46], "Co": [2.54, 2.56, 2.56, 2.58, 2.72]}, "next_atom_beyond_those_A": 4.25, "Voronoi_volume_A3": 10.4, "from_the_nearest_Co_site_A": 2.59, "Bader_charge_e": -0.25}, "host_atoms_well_off_their_sites": 3, "over_the_lowest_form_eV": {"r²SCAN": 2.85}}], "main_hops": [{"hop": 1, "between_forms": ["A", "E"], "atoms_that_move_A": [["Co", 2.47]], "Co_at_the_top": {"neighbours_A": {"Si": [2.17, 2.17, 2.17, 2.17]}, "next_atom_beyond_those_A": 2.92, "Voronoi_volume_A3": 13.6, "Bader_charge_e": -0.78}, "top_over_its_two_ends_eV": {"r²SCAN": [2.7, 0.99]}, "top_over_the_lowest_form_eV": {"r²SCAN": 2.7}}], "lowest_route_in_any_direction": {"hops_in_a_repeat": 2, "repeat_A": 5.32, "highest_hop": 1, "migration_barrier_eV": {"r²SCAN": 2.7, "PBEsol": 2.58, "RPBE": 2.33}}}], "at_the_boundary": [{"defect": "the Co interstitial", "searched": {"PET-OMAT": {"starts": 252, "forms": 101, "paths": 795}, "r²SCAN": {"forms": 14, "paths": 8, "further_tops_looked_at": 11}}, "forms": [{"form": "A", "atoms_between_sites": ["Co"], "Co_atom_farthest_off_a_site": {"height_A": 1.3, "neighbours_A": {"Si": [2.33, 2.34, 2.36, 2.38, 2.38, 2.4, 2.41], "Co": [2.56, 2.56, 2.58, 2.58, 2.61]}, "next_atom_beyond_those_A": 3.05, "Voronoi_volume_A3": 10.7, "from_the_nearest_Co_site_A": 2.53, "Bader_charge_e": -0.31}, "host_atoms_well_off_their_sites": 1, "over_the_lowest_form_eV": {"r²SCAN": 0.0}}, {"form": "B", "atoms_between_sites": ["Co"], "Co_atom_farthest_off_a_site": {"height_A": 2.19, "neighbours_A": {"Si": [2.34, 2.39, 2.4, 2.4, 2.4, 2.41, 2.41, 2.67], "Co": [2.55, 2.55, 2.58, 2.58, 2.61, 2.61]}, "next_atom_beyond_those_A": 3.99, "Voronoi_volume_A3": 10.2, "from_the_nearest_Co_site_A": 2.62, "Bader_charge_e": -0.19}, "host_atoms_well_off_their_sites": 1, "over_the_lowest_form_eV": {"r²SCAN": 0.16}}, {"form": "C", "atoms_between_sites": ["Co", "Co"], "Co_atom_farthest_off_a_site": {"height_A": 1.28, "neighbours_A": {"Si": [2.34, 2.35, 2.36, 2.37, 2.38, 2.42, 2.43, 3.02], "Co": [2.55, 2.56, 2.59, 2.6, 2.61]}, "next_atom_beyond_those_A": 3.72, "Voronoi_volume_A3": 10.8, "from_the_nearest_Co_site_A": 2.5, "Bader_charge_e": -0.3}, "host_atoms_well_off_their_sites": 2, "over_the_lowest_form_eV": {"r²SCAN": 0.4}}, {"form": "D", "atoms_between_sites": ["Co"], "Co_atom_farthest_off_a_site": {"height_A": 4.28, "neighbours_A": {"Si": [2.36, 2.4, 2.4, 2.42, 2.42, 2.44, 2.44, 2.47], "Co": [2.56, 2.56, 2.58, 2.58, 2.63, 2.64]}, "next_atom_beyond_those_A": 4.31, "Voronoi_volume_A3": 10.2, "from_the_nearest_Co_site_A": 2.61, "Bader_charge_e": -0.16}, "host_atoms_well_off_their_sites": 1, "over_the_lowest_form_eV": {"r²SCAN": 0.48}}, {"form": "E", "atoms_between_sites": ["Co"], "Co_atom_farthest_off_a_site": {"height_A": 3.25, "neighbours_A": {"Si": [2.32, 2.37, 2.37, 2.43, 2.43, 2.43, 2.44, 2.49], "Co": [2.53, 2.53, 2.62, 2.62, 2.63, 2.63]}, "next_atom_beyond_those_A": 4.34, "Voronoi_volume_A3": 10.1, "from_the_nearest_Co_site_A": 2.57, "Bader_charge_e": -0.19}, "host_atoms_well_off_their_sites": 1, "over_the_lowest_form_eV": {"r²SCAN": 0.52}}, {"form": "F", "atoms_between_sites": ["Co"], "Co_atom_farthest_off_a_site": {"height_A": 1.13, "neighbours_A": {"Si": [2.33, 2.33, 2.33, 2.34, 2.34, 2.35, 2.45], "Co": [2.55, 2.56, 2.57, 2.75, 2.76]}, "next_atom_beyond_those_A": 3.23, "Voronoi_volume_A3": 11.0, "from_the_nearest_Co_site_A": 2.49, "Bader_charge_e": -0.35}, "host_atoms_well_off_their_sites": 1, "over_the_lowest_form_eV": {"r²SCAN": 0.6}}, {"form": "G", "atoms_between_sites": ["Co"], "Co_atom_farthest_off_a_site": {"height_A": 4.48, "neighbours_A": {"Si": [2.38, 2.38, 2.4, 2.4, 2.41, 2.41, 2.44, 2.45], "Co": [2.57, 2.57, 2.58, 2.58, 2.62, 2.62]}, "next_atom_beyond_those_A": 4.32, "Voronoi_volume_A3": 10.1, "from_the_nearest_Co_site_A": 2.63, "Bader_charge_e": -0.18}, "host_atoms_well_off_their_sites": 1, "over_the_lowest_form_eV": {"r²SCAN": 0.67}}, {"form": "H", "atoms_between_sites": ["Co", "Co"], "Co_atom_farthest_off_a_site": {"height_A": 1.13, "neighbours_A": {"Si": [2.35, 2.36, 2.36, 2.37, 2.41, 2.46, 2.47, 2.48], "Co": [2.56, 2.58, 2.65, 2.67]}, "next_atom_beyond_those_A": 3.7, "Voronoi_volume_A3": 10.8, "from_the_nearest_Co_site_A": 2.39, "Bader_charge_e": -0.41}, "host_atoms_well_off_their_sites": 2, "over_the_lowest_form_eV": {"r²SCAN": 0.72}}, {"form": "I", "atoms_between_sites": ["Co"], "Co_atom_farthest_off_a_site": {"height_A": 0.12, "neighbours_A": {"Si": [2.33, 2.36, 2.37, 2.39, 2.4, 2.42, 2.54, 2.61], "Co": [2.56, 2.57, 2.64, 2.65, 2.73, 2.82]}, "next_atom_beyond_those_A": 4.29, "Voronoi_volume_A3": 10.5, "from_the_nearest_Co_site_A": 2.43, "Bader_charge_e": -0.14, "moment_muB": 0.54}, "host_atoms_well_off_their_sites": 1, "over_the_lowest_form_eV": {"r²SCAN": 1.02}}, {"form": "J", "atoms_between_sites": ["Co", "Co"], "Co_atom_farthest_off_a_site": {"height_A": 2.14, "neighbours_A": {"Si": [2.31, 2.32, 2.34, 2.43, 2.44, 2.46, 2.47, 2.52], "Co": [2.56, 2.56, 2.58, 2.6, 2.7]}, "next_atom_beyond_those_A": 3.88, "Voronoi_volume_A3": 10.6, "from_the_nearest_Co_site_A": 2.49, "Bader_charge_e": -0.28}, "host_atoms_well_off_their_sites": 2, "over_the_lowest_form_eV": {"r²SCAN": 1.51}}, {"form": "K", "antisites": ["Co on Si"], "atoms_between_sites": ["Si"], "Co_atom_farthest_off_a_site": {"height_A": 0.1, "neighbours_A": {"Si": [2.13, 2.36, 2.4, 2.41, 2.49, 2.52], "Co": [2.28, 2.46]}, "next_atom_beyond_those_A": 3.24, "Voronoi_volume_A3": 13.1, "from_the_nearest_Co_site_A": 1.98, "Bader_charge_e": -0.42, "moment_muB": 0.82}, "host_atoms_well_off_their_sites": 2, "over_the_lowest_form_eV": {"r²SCAN": 2.56}}], "main_hops": [{"hop": 1, "between_forms": ["A", "H"], "atoms_that_move_A": [["Co", 2.45]], "Co_at_the_top": {"height_A": 0.6, "neighbours_A": {"Si": [2.22, 2.23, 2.26, 2.28]}, "next_atom_beyond_those_A": 2.7, "Voronoi_volume_A3": 13.8, "Bader_charge_e": -0.4, "moment_muB": 0.85}, "top_over_its_two_ends_eV": {"r²SCAN": [1.83, 1.11]}, "top_over_the_lowest_form_eV": {"r²SCAN": 1.83}}, {"hop": 2, "between_forms": ["I", "J"], "atoms_that_move_A": [["Co", 2.66]], "Co_at_the_top": {"height_A": 1.66, "neighbours_A": {"Si": [2.17, 2.18, 2.23, 2.25]}, "next_atom_beyond_those_A": 2.66, "Voronoi_volume_A3": 13.0, "Bader_charge_e": -0.57}, "top_over_its_two_ends_eV": {"r²SCAN": [1.47, 0.97]}, "top_over_the_lowest_form_eV": {"r²SCAN": 2.48}}, {"hop": 3, "between_forms": ["F", "K"], "atoms_that_move_A": [["Co", 2.49], ["Si", 1.72]], "Co_at_the_top": {"height_A": 0.2, "neighbours_A": {"Si": [2.15, 2.29, 2.3, 2.51], "Co": [2.33, 2.55]}, "next_atom_beyond_those_A": 2.92, "Voronoi_volume_A3": 14.0, "Bader_charge_e": -0.29, "moment_muB": 1.04}, "top_over_its_two_ends_eV": {"r²SCAN": [1.97, 0.0]}, "top_over_the_lowest_form_eV": {"r²SCAN": 2.57}}, {"hop": 4, "between_forms": ["K", "I"], "atoms_that_move_A": [["Si", 1.79], ["Co", 1.73]], "Si_at_the_top": {"height_A": 0.42, "neighbours_A": {"Co": [2.11, 2.21, 2.41], "Si": [2.45, 2.56, 2.59, 2.67]}, "next_atom_beyond_those_A": 2.83, "Voronoi_volume_A3": 13.9, "Bader_charge_e": 0.53, "moment_muB": -0.01}, "top_over_its_two_ends_eV": {"r²SCAN": [0.1, 1.65]}, "top_over_the_lowest_form_eV": {"r²SCAN": 2.67}}, {"hop": 5, "between_forms": ["J", "B"], "atoms_that_move_A": [["Co", 3.28]], "Co_at_the_top": {"height_A": 0.67, "neighbours_A": {"Si": [2.08, 2.1, 2.18], "Co": [2.39, 2.59]}, "next_atom_beyond_those_A": 2.71, "Voronoi_volume_A3": 13.5, "Bader_charge_e": -0.7, "moment_muB": 0.7}, "top_over_its_two_ends_eV": {"r²SCAN": [1.62, 2.98]}, "top_over_the_lowest_form_eV": {"r²SCAN": 3.14}}], "lowest_route_along_[1-10]": {"hops_in_a_repeat": 2, "repeat_A": {"[1-10]": 3.76, "[11-1]": 0.0}, "highest_hop": 1, "migration_barrier_eV": {"r²SCAN": 1.83, "PBEsol": 1.72, "RPBE": 1.63}}, "lowest_route_along_[11-1]": {"hops_in_a_repeat": 7, "repeat_A": {"[1-10]": 7.52, "[11-1]": 9.21}, "highest_hop": 5, "migration_barrier_eV": {"r²SCAN": 3.14, "PBEsol": 3.11, "RPBE": 2.83}}}], "result": {"in the perfect crystal": {"migration_barrier_eV": {"r²SCAN": 2.7, "PBEsol": 2.58, "RPBE": 2.33}}, "along [1-10]": {"migration_barrier_eV": {"r²SCAN": 1.83, "PBEsol": 1.72, "RPBE": 1.63}}, "along [11-1]": {"migration_barrier_eV": {"r²SCAN": 3.14, "PBEsol": 3.11, "RPBE": 2.83}}, "segregation_energy_eV_negative_if_bound": {"r²SCAN": -0.27, "PBEsol": -0.35, "RPBE": -0.3}, "easiest_top_over_the_lowest_state_in_the_perfect_crystal_eV": {"r²SCAN": 1.57, "PBEsol": 1.37, "RPBE": 1.33}, "easiest_direction_less_the_perfect_crystal_eV": {"r²SCAN": -0.86, "PBEsol": -0.87, "RPBE": -0.7}, "agreement": "The methods agree on the sign. In r²SCAN, PBEsol and RPBE the migration barrier is lower along the boundary. They span 0.17 eV, or 20% of the largest.", "with_the_segregation_energy_counted": {"about": "That difference plus the segregation energy is the change in the activation energy of the flux that this defect carries, while it's dilute and in equilibrium with the perfect crystal. A strongly bound one soon fills its sites, and then gains less. Another defect may carry more.", "easiest_direction_less_the_perfect_crystal_eV": {"r²SCAN": -1.13, "PBEsol": -1.22, "RPBE": -1.0}, "agreement": "The methods agree on the sign. In r²SCAN, PBEsol and RPBE that flux has a lower activation energy along the boundary. They span 0.22 eV, or 18% of the largest."}, "log10_rates": {"about": "The common logarithm of (kT/h) exp(−E/kT), per second, with that migration barrier as E. The prefactor is assumed, and entropies and correlation are left out, so it may be off by a few powers of ten. It's for a defect that is already there.", "at_100_C": {"easiest direction": {"r²SCAN": -11.8, "PBEsol": -10.3, "RPBE": -9.1, "spread": 2.7}, "perfect crystal": {"r²SCAN": -23.6, "PBEsol": -22.0, "RPBE": -18.6, "spread": 5.0}}, "at_400_C": {"easiest direction": {"r²SCAN": -0.6, "PBEsol": 0.3, "RPBE": 0.9, "spread": 1.5}, "perfect crystal": {"r²SCAN": -7.1, "PBEsol": -6.2, "RPBE": -4.3, "spread": 2.8}}}}, "structures": {"of": "the Co interstitial, at the boundary, relaxed in r²SCAN", "cell_A": [[11.276, 0.0, 0.0], [0.0, 9.2068, 0.0], [0.0, 0.0, 24.1439]], "boundary_at_z_A": 12.07, "symbols": "Si Si Si Si Si Si Si Si Si Si Si Si Si Si Si Si Si Si Co Co Co Co Co Co Co Co Co Si Si Si Si Si Si Si Si Si Si Si Si Si Si Si Si Si Si Si Si Si Si Si Si Si Si Si Si Si Si Si Si Si Si Si Si Si Si Si Si Si Si Si Si Si Si Si Si Si Si Si Si Si Si Si Si Si Si Si Si Si Si Si Si Si Si Si Si Si Si Si Si Si Si Si Si Si Si Si Si Si Si Si Si Si Si Si Si Si Si Si Si Si Si Si Si Si Si Si Si Si Si Si Si Si Si Si Si Si Si Si Si Si Si Co Co Co Co Co Co Co Co Co Co Co Co Co Co Co Co Co Co Co Co Co Co Co Co Co Co Co Co Co Co Co Co Co Co Co Co Co Co Co Co Co Co Co Co Co Co Co Co Co Co Co Co Co Co Co Co Co Co", "lowest_form_A": [[0.94, 2.66, 0.97], [0.94, 7.25, 1.17], [0.94, 2.05, 22.77], [0.94, 6.71, 22.86], [2.82, 5.31, 23.99], [2.82, 0.88, 24.14], [4.7, 2.66, 0.97], [4.7, 7.25, 1.17], [4.7, 2.05, 22.77], [4.7, 6.71, 22.86], [6.58, 5.31, 23.99], [6.58, 0.88, 24.14], [8.46, 2.66, 0.97], [8.46, 7.25, 1.17], [8.46, 2.05, 22.77], [8.46, 6.71, 22.86], [10.34, 5.31, 23.99], [10.34, 0.88, 24.14], [0.94, 4.94, 1.14], [0.94, 4.34, 22.95], [2.82, 7.7, 24.0], [4.7, 4.94, 1.14], [4.7, 4.34, 22.95], [6.58, 7.7, 24.0], [8.46, 4.94, 1.14], [8.46, 4.34, 22.95], [10.34, 7.7, 24.0], [2.82, 8.72, 2.09], [2.82, 4.17, 2.21], [0.94, 1.13, 3.2], [0.94, 5.71, 3.27], [2.82, 2.61, 4.26], [2.82, 7.24, 4.34], [0.95, 8.77, 5.41], [0.94, 4.16, 5.42], [2.82, 1.1, 6.46], [2.82, 5.69, 6.51], [0.93, 2.62, 7.56], [0.94, 7.22, 7.58], [2.82, 8.76, 8.65], [2.82, 4.16, 8.68], [1.0, 1.09, 9.68], [0.94, 5.63, 9.75], [2.8, 7.18, 10.7], [2.82, 2.52, 10.81], [0.96, 3.94, 11.93], [0.83, 8.43, 12.04], [2.82, 6.58, 13.04], [2.79, 2.0, 13.26], [0.95, 0.5, 14.2], [0.94, 5.06, 14.28], [2.81, 8.11, 15.25], [2.82, 3.52, 15.35], [0.94, 6.61, 16.31], [0.94, 1.98, 16.43], [2.82, 0.45, 17.5], [2.81, 5.05, 17.5], [0.94, 8.11, 18.52], [0.94, 3.51, 18.58], [2.82, 6.57, 19.6], [2.82, 1.97, 19.69], [0.94, 0.44, 20.73], [0.94, 5.04, 20.74], [2.82, 8.1, 21.72], [2.82, 3.58, 21.84], [6.58, 8.72, 2.09], [6.58, 4.17, 2.21], [4.7, 1.13, 3.19], [4.7, 5.71, 3.27], [6.58, 2.61, 4.26], [6.58, 7.24, 4.34], [4.7, 8.77, 5.42], [4.7, 4.17, 5.42], [6.58, 1.1, 6.46], [6.58, 5.69, 6.51], [4.7, 2.64, 7.54], [4.7, 7.23, 7.6], [6.57, 8.76, 8.65], [6.58, 4.16, 8.68], [4.7, 1.08, 9.71], [4.7, 5.64, 9.77], [6.59, 7.18, 10.7], [6.57, 2.52, 10.81], [4.7, 3.97, 11.91], [4.7, 8.41, 12.04], [6.57, 6.58, 13.04], [6.61, 2.0, 13.26], [4.7, 0.54, 14.17], [4.7, 5.09, 14.29], [6.58, 8.11, 15.25], [6.57, 3.52, 15.35], [4.7, 6.62, 16.32], [4.7, 1.99, 16.43], [6.57, 0.45, 17.5], [6.58, 5.05, 17.5], [4.7, 8.11, 18.51], [4.7, 3.51, 18.58], [6.58, 6.57, 19.6], [6.58, 1.97, 19.69], [4.7, 0.44, 20.73], [4.7, 5.04, 20.74], [6.58, 8.1, 21.72], [6.58, 3.58, 21.84], [10.34, 8.72, 2.09], [10.34, 4.17, 2.21], [8.46, 1.13, 3.2], [8.46, 5.71, 3.27], [10.34, 2.61, 4.26], [10.34, 7.23, 4.32], [8.45, 8.77, 5.41], [8.46, 4.16, 5.42], [10.34, 1.1, 6.46], [10.34, 5.69, 6.51], [8.46, 2.62, 7.56], [8.46, 7.22, 7.58], [10.34, 8.72, 8.56], [10.34, 4.14, 8.68], [8.39, 1.09, 9.68], [8.45, 5.63, 9.76], [10.34, 7.11, 10.68], [10.33, 2.6, 10.83], [8.43, 3.94, 11.94], [8.56, 8.43, 12.04], [10.33, 6.5, 13.06], [10.33, 1.95, 13.3], [8.44, 0.5, 14.2], [8.46, 5.06, 14.28], [10.34, 8.09, 15.26], [10.34, 3.5, 15.36], [8.46, 6.61, 16.31], [8.46, 1.98, 16.43], [10.34, 0.44, 17.51], [10.34, 5.04, 17.5], [8.46, 8.11, 18.52], [8.46, 3.51, 18.58], [10.34, 6.56, 19.6], [10.34, 1.97, 19.68], [8.46, 0.44, 20.73], [8.46, 5.04, 20.74], [10.34, 8.11, 21.72], [10.34, 3.58, 21.84], [2.82, 1.85, 2.0], [0.94, 8.05, 3.24], [2.82, 4.93, 4.35], [0.94, 1.87, 5.37], [2.82, 8.0, 6.51], [0.93, 4.92, 7.6], [2.84, 1.86, 8.64], [2.81, 4.89, 10.89], [0.91, 1.58, 11.96], [2.84, 4.32, 13.24], [0.93, 7.39, 14.04], [2.82, 1.19, 15.34], [0.94, 4.3, 16.42], [2.81, 7.35, 17.42], [0.94, 1.21, 18.6], [2.82, 4.26, 19.68], [0.94, 7.33, 20.69], [2.82, 1.18, 21.91], [6.58, 1.85, 2.0], [4.7, 8.05, 3.24], [6.58, 4.93, 4.35], [4.7, 1.87, 5.36], [6.58, 8.0, 6.51], [4.7, 4.94, 7.61], [6.56, 1.87, 8.64], [4.7, 8.01, 9.81], [6.58, 4.89, 10.89], [4.7, 1.6, 11.99], [6.56, 4.32, 13.24], [4.7, 7.42, 14.06], [6.58, 1.19, 15.34], [4.7, 4.31, 16.43], [6.58, 7.35, 17.42], [4.7, 1.21, 18.6], [6.58, 4.26, 19.68], [4.7, 7.33, 20.68], [6.58, 1.18, 21.91], [10.34, 1.85, 2.0], [8.45, 8.05, 3.24], [10.34, 4.92, 4.34], [8.46, 1.87, 5.37], [10.34, 7.99, 6.47], [8.46, 4.92, 7.6], [10.34, 1.82, 8.69], [8.47, 8.0, 9.79], [10.33, 4.89, 10.9], [8.48, 1.58, 11.96], [10.34, 4.24, 13.22], [8.46, 7.39, 14.04], [10.33, 1.16, 15.35], [8.46, 4.3, 16.42], [10.34, 7.34, 17.42], [8.46, 1.21, 18.6], [10.34, 4.26, 19.68], [8.46, 7.33, 20.69], [10.34, 1.18, 21.91], [-0.94, 9.45, 10.77], [0.92, 8.0, 9.79]], "top_of_the_easiest_route_A": [[0.94, 2.66, 0.97], [0.94, 7.25, 1.17], [0.94, 2.05, 22.77], [0.94, 6.71, 22.86], [2.82, 5.31, 23.99], [2.82, 0.88, 24.14], [4.7, 2.66, 0.97], [4.7, 7.25, 1.17], [4.7, 2.05, 22.77], [4.7, 6.71, 22.86], [6.58, 5.31, 23.99], [6.58, 0.88, 24.14], [8.46, 2.66, 0.97], [8.46, 7.25, 1.17], [8.46, 2.05, 22.77], [8.46, 6.71, 22.86], [10.34, 5.31, 23.99], [10.34, 0.88, 24.14], [0.94, 4.94, 1.14], [0.94, 4.34, 22.95], [2.82, 7.7, 24.0], [4.7, 4.94, 1.14], [4.7, 4.34, 22.95], [6.58, 7.7, 24.0], [8.46, 4.94, 1.14], [8.46, 4.34, 22.95], [10.34, 7.7, 24.0], [2.82, 8.73, 2.09], [2.82, 4.18, 2.21], [0.94, 1.14, 3.21], [0.94, 5.72, 3.26], [2.81, 2.63, 4.26], [2.82, 7.26, 4.34], [0.94, 8.8, 5.41], [0.94, 4.21, 5.42], [2.82, 1.14, 6.48], [2.81, 5.73, 6.5], [0.93, 2.69, 7.56], [0.94, 7.28, 7.6], [2.85, 8.79, 8.63], [2.82, 4.22, 8.67], [0.92, 1.16, 9.54], [0.95, 5.73, 9.74], [2.81, 7.28, 10.72], [2.89, 2.74, 10.8], [0.96, 4.05, 11.85], [0.78, 8.24, 12.15], [2.82, 6.46, 13.04], [2.76, 1.9, 13.3], [1.01, 0.31, 14.28], [0.91, 4.92, 14.26], [2.81, 8.02, 15.27], [2.82, 3.46, 15.34], [0.94, 6.52, 16.34], [0.93, 1.91, 16.45], [2.82, 0.39, 17.52], [2.8, 4.99, 17.49], [0.93, 8.06, 18.52], [0.94, 3.47, 18.58], [2.82, 6.53, 19.61], [2.82, 1.94, 19.68], [0.94, 0.41, 20.74], [0.94, 5.02, 20.73], [2.82, 8.09, 21.71], [2.82, 3.56, 21.84], [6.58, 8.73, 2.09], [6.58, 4.18, 2.21], [4.7, 1.14, 3.2], [4.7, 5.72, 3.26], [6.57, 2.63, 4.26], [6.58, 7.26, 4.34], [4.7, 8.8, 5.41], [4.7, 4.19, 5.41], [6.57, 1.13, 6.46], [6.57, 5.73, 6.5], [4.68, 2.67, 7.54], [4.7, 7.26, 7.57], [6.59, 8.8, 8.64], [6.57, 4.2, 8.65], [4.72, 1.1, 9.68], [4.7, 5.7, 9.73], [6.59, 7.24, 10.72], [6.53, 2.55, 10.8], [4.73, 4.02, 11.91], [4.54, 8.48, 12.02], [6.55, 6.59, 13.03], [6.53, 1.99, 13.25], [4.7, 0.5, 14.19], [4.67, 5.06, 14.27], [6.59, 8.07, 15.22], [6.57, 3.49, 15.34], [4.7, 6.58, 16.31], [4.7, 1.94, 16.43], [6.58, 0.41, 17.48], [6.59, 5.0, 17.48], [4.7, 8.08, 18.51], [4.7, 3.48, 18.57], [6.58, 6.54, 19.59], [6.59, 1.94, 19.67], [4.7, 0.42, 20.73], [4.7, 5.02, 20.73], [6.58, 8.09, 21.71], [6.58, 3.57, 21.83], [10.34, 8.73, 2.09], [10.34, 4.18, 2.21], [8.46, 1.14, 3.2], [8.45, 5.72, 3.26], [10.34, 2.64, 4.26], [10.33, 7.26, 4.33], [8.46, 8.8, 5.4], [8.45, 4.2, 5.42], [10.32, 1.15, 6.48], [10.33, 5.74, 6.5], [8.44, 2.67, 7.55], [8.46, 7.27, 7.58], [10.33, 8.79, 8.59], [10.32, 4.22, 8.65], [8.38, 1.14, 9.7], [8.43, 5.7, 9.74], [10.33, 7.17, 10.69], [10.22, 2.71, 10.84], [8.38, 4.04, 11.85], [8.55, 8.47, 12.06], [10.32, 6.32, 13.03], [10.46, 1.62, 13.09], [8.43, 0.47, 14.2], [8.49, 4.99, 14.25], [10.33, 8.0, 15.27], [10.34, 3.41, 15.31], [8.46, 6.56, 16.3], [8.48, 1.92, 16.4], [10.34, 0.39, 17.47], [10.34, 4.99, 17.49], [8.45, 8.08, 18.51], [8.46, 3.48, 18.56], [10.34, 6.53, 19.61], [10.34, 1.94, 19.68], [8.46, 0.42, 20.72], [8.46, 5.02, 20.73], [10.34, 8.09, 21.71], [10.34, 3.56, 21.84], [2.82, 1.85, 2.01], [0.94, 8.06, 3.24], [2.81, 4.95, 4.34], [0.93, 1.9, 5.39], [2.82, 8.03, 6.5], [0.93, 4.98, 7.6], [2.83, 1.9, 8.7], [2.82, 5.0, 10.88], [1.95, 0.8, 11.47], [2.81, 4.17, 13.18], [0.91, 7.22, 14.09], [2.81, 1.12, 15.36], [0.92, 4.21, 16.4], [2.82, 7.29, 17.43], [0.93, 1.16, 18.6], [2.82, 4.23, 19.67], [0.94, 7.31, 20.69], [2.82, 1.16, 21.91], [6.58, 1.85, 2.0], [4.7, 8.06, 3.24], [6.57, 4.95, 4.34], [4.68, 1.89, 5.37], [6.58, 8.04, 6.5], [4.68, 4.96, 7.58], [6.56, 1.9, 8.63], [4.72, 8.02, 9.77], [6.56, 4.92, 10.85], [4.59, 1.6, 11.96], [6.58, 4.32, 13.24], [4.67, 7.4, 14.04], [6.58, 1.16, 15.32], [4.69, 4.27, 16.4], [6.58, 7.31, 17.39], [4.7, 1.18, 18.6], [6.58, 4.24, 19.66], [4.7, 7.31, 20.68], [6.58, 1.17, 21.91], [10.34, 1.86, 2.01], [8.46, 8.06, 3.24], [10.33, 4.95, 4.34], [8.46, 1.9, 5.37], [10.34, 8.04, 6.49], [8.45, 4.98, 7.59], [10.29, 1.89, 8.72], [8.5, 8.07, 9.82], [10.34, 4.96, 10.86], [8.43, 1.65, 11.96], [10.34, 3.94, 13.09], [8.49, 7.33, 14.02], [10.38, 1.09, 15.26], [8.48, 4.24, 16.39], [10.33, 7.29, 17.43], [8.47, 1.17, 18.57], [10.33, 4.23, 19.68], [8.45, 7.32, 20.68], [10.34, 1.16, 21.92], [-0.81, 9.62, 11.0], [0.94, 8.1, 9.84]]}, "notes_on_the_results": {"doubts": ["For the Co interstitial, at the boundary: its route along [11-1] passes a form with an atom on another element's site, and such routes weren't sought systematically.", "For the Co interstitial, at the boundary: the final single point at its highest point along [1-10] is magnetic, which lowers it by 0.07 eV in r²SCAN, and it wasn't relaxed in that state."]}, "run_times": ["search for forms and paths on the learned potential PET-OMAT (199 atoms): 6,825 s on 16 vCPUs (AMD EPYC).", "r²SCAN relaxations of forms, paths and saddles in the DFT code, 30 runs (97 to 199 atoms): 193 to 3,014 s each on 8 vCPUs (AMD EPYC, Intel Xeon).", "search for forms and paths on the learned potential PET-OMAT, 9 runs (97 to 199 atoms): 3 to 1,840 s each on 8 vCPUs (AMD EPYC, Intel Xeon).", "r²SCAN single point, with a search for lower electronic states, in the DFT code, 16 runs (199 atoms): 42 to 65 s each on one H200.", "PBEsol stresses of the perfect crystal, for its lattice, in the DFT code (3 atoms): 6 s on 16 vCPUs (AMD EPYC).", "PBEsol single point, with a search for lower electronic states, in the DFT code, 4 runs (198 to 199 atoms): 20 to 27 s each on one H200.", "RPBE stresses of the perfect crystal, for its lattice, in the DFT code (3 atoms): 6 s on 16 vCPUs (AMD EPYC).", "RPBE single point, with a search for lower electronic states, in the DFT code, 4 runs (198 to 199 atoms): 22 to 35 s each on one H200.", "r²SCAN single point, with a search for lower electronic states, in the DFT code (198 atoms): 42 s on one H100.", "r²SCAN single point, with a search for lower electronic states, in the DFT code, 10 runs (96 to 97 atoms): 340 to 845 s each on 8 vCPUs (AMD EPYC, Intel Xeon).", "PBEsol single point, with a search for lower electronic states, in the DFT code, 3 runs (96 to 97 atoms): 149 to 194 s each on 8 vCPUs (AMD EPYC).", "RPBE single point, with a search for lower electronic states, in the DFT code, 3 runs (96 to 97 atoms): 137 to 247 s each on 8 vCPUs (AMD EPYC)."]}